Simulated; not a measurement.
{"formula": "FrMgP", "space_group": "P4/nmm", "property": "band gap", "method": {"name": "HSE06, without phonons or spin–orbit coupling, but for the values that name the coupling", "program": "dft", "known_error": "In our tests on 150 semiconductors to which it gave 1 to 4 eV, HSE06 missed the measured gap by 0.3 eV on average, and was up to about 1 eV too narrow in ionic ones."}, "notes": ["The change that spin–orbit coupling makes to the gap is from HSE06 made self-consistent with it.", "In our tests on 16 gaps under 4 eV, HSE06 with the coupling was 0.2 eV narrower than measured on average, and it can be 1 eV narrower in an ionic crystal.", "The remaining notes are on the crystal's structure and ground state.", "Nearly all the compounds of Fr from which the hull is built are copies of like elements' compounds, so a missing competing phase is likelier than usual."], "values": {"band_gap_eV": 1.9, "gap_type": "direct", "valence_top_at": "Γ", "conduction_bottom_at": "Γ", "least_direct_gap_eV": 1.9, "band_gap_with_spin_orbit_eV": 1.83, "least_direct_gap_with_spin_orbit_eV": 1.83}, "structure": {"origin_choice": 2, "cell": {"a": 4.496, "c": 8.902}, "sites": [["Fr", "2c", 0.25, 0.25, 0.351], ["Mg", "2a", 0.75, 0.25, 0], ["P", "2c", 0.25, 0.25, 0.846]], "relaxed_in": "r²SCAN+rVV10", "starting_structure": "a guess, made by putting other elements into another crystal's structure, with its cell estimated from like compounds, by learned potentials and a fit to DFT's volumes"}, "ground_state": {"method": "r²SCAN+rVV10", "program": "dft", "energy_above_hull_meV_per_atom": 0, "band_gap_eV": 1.72, "band_gap_with_spin_orbit_eV": 1.66, "magnetic_order": "none"}, "run_times": {"this_property": ["HSE06 single point with band energies (6 atoms, 75 k-points, bands at 4 k-points): 17 s on 16 vCPUs (Intel Xeon).", "HSE06 single point (6 atoms, 18 k-points): 5 s on 16 vCPUs (Intel Xeon).", "HSE06+SOC single point (6 atoms, 18 k-points): 94 s on 16 vCPUs (Intel Xeon).", "Together these used 31 vCPU-minutes."]}}